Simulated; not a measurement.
{"formula": "V5Ni4P4", "space_group": "I4/m", "property": "Bader charges", "method": {"name": "r²SCAN, with Bader's analysis of the density", "program": "our DFT code", "known_error": "In our tests on over 100 crystals, our DFT code's and VASP's mean charges of an element differed by 0.01 e in the median, and by about 0.3 e at most, in perchlorates, where our DFT code's match a calculation with all the electrons."}, "notes": ["Sites are numbered by element in the order of the structure's list, and are given only where an element's atoms differ by 0.05 e or more.", "A Bader charge is not an oxidation state: in a salt it's usually smaller, and in an alloy it also counts how the atoms share the space.", "Our own script averages the atoms' charges, and gives any maximum of the density on a bond between two like atoms of a non-metal or metalloid to those atoms.", "Electrons between the atoms, as in an electride, count as an atom's unless the density has a maximum there."], "structure": {"cell": {"a": 9.447, "c": 3.388}, "sites": [["V", "2a", 0, 0, 0], ["V", "8h", 0.3092, 0.3753, 0], ["Ni", "8h", 0.1107, 0.5885, 0], ["P", "8h", 0.0606, 0.2498, 0]], "relaxed_in": "r²SCAN", "starting_structure": "a guess, made by putting other elements into another crystal's structure, and relaxing or resizing it with learned potentials"}, "values": {"mean_charges_e": {"V": 1.03, "Ni": -0.1, "P": -1.19}, "charges_of_unlike_sites_e": {"V1": 0.81, "V2": 1.09}, "mean_basin_volumes_Å3": {"V": 9.9, "Ni": 10.4, "P": 14.9}}, "ground_state": {"method": "r²SCAN", "program": "our DFT code", "energy_above_hull_meV_per_atom": 0, "magnetic_order": "none"}, "run_times": {"this_property": ["Our DFT code, r²SCAN single point with Bader charges (13 atoms, 648 k-points): 17 s on 16 vCPUs (AMD EPYC)."]}}